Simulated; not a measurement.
{"formula": "Ba5Pd6Ge6", "space_group": "Im-3m", "property": "orbital make-up of the electronic states", "method": {"name": "r²SCAN, with Löwdin's projections of the states", "program": "our DFT code", "known_error": "In our tests on 61 crystals, our DFT code and VASP agreed within 0.05 eV on a centre and 1 point on a share nine times in ten, but another choice of orbitals often changes a share by 10 to 60% of itself, and typically moves a centre by 0.1 eV, or by 0.3 for an early metal's d and 0.7 for a metal's p."}, "notes": ["Our DFT code projects the states on free atoms' orbitals, made orthogonal by Löwdin's method, and our own script averages over energy, so counts and shares are approximate.", "A shell's centre is the mean energy of the middle 80% of its filled states, over all its element's atoms, and its marks are the means around their 10% and 90% points. Its count includes its share of the bonds, so a formally empty shell has one too.", "Energies are from the Fermi level, and states are counted down to −12 eV, or −17 for Ba 5p, Ge 4s and Ge 4p. A shell may have gaps between its marks, so its centre is a mean and needn't be a level. Weight in a distant band can pull a mark far out, and the centre too.", "Densities of states are of both spins, and are converged to about 5%, except beside narrow peaks and in dips. Those at the Fermi level are averaged over about 0.1 eV, so beside a steep edge they take in its tail.", "The rest of the states lies in shells that aren't named, such as most elements' outer s, or in no orbital, as between the atoms. Most metals' empty p shells aren't projected on, so their neighbours' counts and shares take in part of that weight.", "The empty d shell of Ba is projected on for the shares, and not for the counts.", "The d shell of Ba is wide enough to take in part of the neighbours' states, so its weight at the Fermi level can be too high.", "These states are calculated without spin–orbit coupling, which would split Ba 5p."], "structure": {"cell": {"a": 9.378}, "sites": [["Ba", "2a", 0, 0, 0], ["Ba", "8c", 0.25, 0.25, 0.25], ["Pd", "12d", 0.25, 0, 0.5], ["Ge", "12e", 0.3665, 0, 0]], "relaxed_in": "r²SCAN", "starting_structure": "a guess, made by putting other elements into another crystal's structure, and relaxing or resizing it with learned potentials"}, "values": {"filled_shells": {"Ba 5p": {"electrons_per_atom": 6.0, "centre_eV": -13.94, "lower_mark_eV": -14.6, "upper_mark_eV": -13.2}, "Pd 4d": {"electrons_per_atom": 9.4, "centre_eV": -3.31, "lower_mark_eV": -4.5, "upper_mark_eV": -2.2}, "Ge 4s": {"electrons_per_atom": 1.5, "centre_eV": -8.72, "lower_mark_eV": -10.9, "upper_mark_eV": -4.1}, "Ge 4p": {"electrons_per_atom": 3.3, "centre_eV": -2.97, "lower_mark_eV": -6.8, "upper_mark_eV": -0.9}}, "states_at_the_fermi_level_per_eV_per_atom": 0.43, "mean_states_per_eV_per_atom_in_ranges_from_the_fermi_level": {"−1.5 to 0 eV": 0.31, "−0.3 to 0 eV": 0.32, "0 to 0.3 eV": 0.39, "0 to 1.5 eV": 0.57}, "shares_at_the_fermi_level_percent": {"Ge 4p": 40, "Ba 5d": 34, "Pd 4d": 15, "Ge 4s": 1, "the rest": 11}, "states_at_the_fermi_level_per_eV_per_atom_of_its_element": {"Ba 5d": 0.5, "Pd 4d": 0.18, "Ge 4s": 0.008, "Ge 4p": 0.49}}, "ground_state": {"method": "r²SCAN", "program": "our DFT code", "energy_above_hull_meV_per_atom": 72, "magnetic_order": "none"}, "notes_on_the_results": {"notes": ["Within 1.5 eV of the Fermi level the density of states, per eV and atom and averaged over about 0.1 eV, is highest (1.33) at the lower end of that range. Within 1.5 eV of the Fermi level it is lowest (0.056) at −1.10 eV."]}, "run_times": {"this_property": ["Our DFT code, r²SCAN single point with density of states, 2 runs (17 atoms, 6×6×6 k-mesh, 10×10×10 k-mesh for the density of states): 14 s each on 16 vCPUs (AMD EPYC).", "Of these, the runs added for the analysis of the shells (methods run: r²SCAN) used 3.7 vCPU-minutes.", "Of these, the runs added for the analysis of the Fermi level (methods run: r²SCAN) used 3.7 vCPU-minutes.", "A calculation may also rest on runs that weren't added for it."]}}